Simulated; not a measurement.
{"material": "amorphous Ge₃₂Ga₁₀Se₃₇.₇Te₂₀.₃", "family": "chalcogenide glasses", "design": {"Ge": 32, "As": 0, "Sb": 0, "Si": 0, "Ga": 10, "chalcogens": {"Se": 65, "Te": 35}}, "nominal_atomic_percent": {"Ge": 32, "Ga": 10, "Se": 37.7, "Te": 20.3}, "method": "One small cell of this glass, which a learned potential quenched from the melt. r²SCAN-D3 in the DFT code relaxed the atoms without spin, in a cell whose volume the potential had set, and HSE06 was run on the result. A gap lies between a cell's highest filled and lowest empty levels at Γ. The gap without tail states leaves about four orbitals per hundred atoms out of each band. The formation energy is from the elements' crystals, with no correction. The quench is many orders of magnitude faster than any real melt's, and the glass has no hydrogen or pores, so a deposited film may be denser or lighter. This composition may crystallise or unmix when it is really melted. In tests r²SCAN-D3 lowered the potential's resting cells by 20 to 75 meV/atom, so the potential's structures are approximate.", "check_against_measurements": "None of these values has been checked against measurements.", "atoms_in_the_cell": {"Ga": 8, "Ge": 26, "Se": 31, "Te": 17}, "shows_crystalline_order": false, "formation_energy_ev_per_atom": -0.188, "r2scan_gap_ev": 0.712, "r2scan_gap_without_tail_states_ev": 1.347, "hse06_gap_ev": 1.089, "hse06_gap_without_tail_states_ev": 1.756, "relaxation": {"converged": true, "steps": 13, "energy_change_ev": -2.267, "largest_force_left_ev_per_angstrom": 0.066}, "structure_from_the_learned_potential": {"cubic_cell_side_angstrom": 13.423, "positions_angstrom": {"Ga": [[1.594, 9.004, 13.012], [1.627, 3.662, 1.137], [5.069, 0.851, 3.965], [2.506, 2.598, 10.868], [6.982, 3.589, 2.344], [4.897, 1.301, 0.121], [2.588, 11.881, 5.449], [7.72, 5.812, 9.066]], "Ge": [[9.461, 7.869, 6.566], [13.283, 3.943, 7.6], [11.793, 1.21, 1.26], [12.598, 3.491, 11.894], [0.367, 1.189, 3.783], [2.587, 8.185, 2.953], [7.928, 6.266, 12.574], [4.693, 6.268, 10.642], [7.557, 11.607, 13.13], [12.704, 11.21, 12.587], [2.359, 11.333, 10.863], [5.474, 11.402, 2.648], [13.269, 7.93, 10.315], [4.058, 4.754, 7.024], [5.163, 0.193, 11.345], [7.731, 3.214, 6.033], [1.277, 4.671, 3.429], [7.718, 9.182, 10.311], [9.83, 3.266, 9.697], [12.884, 7.621, 4.702], [0.111, 10.124, 7.039], [12.94, 12.036, 10.172], [10.886, 1.316, 8.5], [7.087, 0.28, 7.966], [8.257, 6.299, 2.814], [8.764, 9.646, 2.948]], "Se": [[2.253, 8.781, 10.649], [6.678, 9.759, 1.318], [0.416, 1.568, 11.398], [10.712, 2.701, 13.141], [11.038, 9.103, 5.115], [6.09, 7.885, 12.021], [6.36, 5.789, 1.427], [5.19, 3.206, 3.837], [12.594, 8.735, 12.74], [0.36, 8.933, 2.922], [12.115, 9.876, 9.171], [12.434, 5.446, 3.931], [9.27, 7.236, 10.234], [1.601, 2.85, 4.979], [2.261, 11.034, 7.703], [3.561, 0.769, 9.688], [3.049, 6.148, 4.094], [3.931, 13.313, 1.939], [9.168, 10.226, 11.971], [13.112, 1.47, 7.709], [0.5, 12.33, 4.364], [11.484, 1.763, 3.566], [9.092, 4.162, 3.421], [3.303, 7.853, 0.746], [3.587, 3.342, 13.03], [9.223, 4.58, 7.588], [3.876, 0.385, 5.947], [10.69, 12.957, 10.035], [1.581, 11.411, 13.416], [0.856, 1.266, 1.351], [11.907, 4.618, 9.866]], "Te": [[2.184, 4.555, 9.108], [7.377, 7.869, 4.713], [5.567, 6.937, 8.056], [7.654, 0.483, 10.512], [5.745, 2.67, 7.86], [8.567, 10.354, 7.756], [9.937, 7.678, 1.461], [0.826, 7.5, 6.899], [10.949, 12.188, 0.878], [6.661, 4.331, 11.01], [4.091, 9.893, 4.388], [0.28, 5.392, 13.19], [5.064, 11.073, 11.713], [9.242, 0.802, 6.461], [6.029, 11.352, 7.458], [7.252, 12.857, 3.886], [7.398, 1.851, 0.535]]}}, "structure_relaxed_by_dft": {"cubic_cell_side_angstrom": 13.423, "positions_angstrom": {"Ga": [[1.769, 9.33, 12.91], [1.796, 3.833, 1.149], [5.071, 0.944, 4.056], [2.684, 2.6, 11.062], [6.893, 3.672, 2.402], [5.173, 1.253, 0.209], [2.302, 12.156, 5.584], [7.816, 5.487, 8.959]], "Ge": [[8.949, 7.595, 6.34], [0.015, 3.797, 7.69], [11.83, 1.373, 1.239], [12.806, 3.511, 11.902], [0.271, 1.417, 3.848], [2.38, 8.353, 2.979], [7.875, 5.971, 12.701], [4.745, 6.195, 10.434], [7.485, 11.669, 12.837], [12.859, 11.311, 12.714], [2.203, 11.561, 9.938], [5.47, 11.526, 2.688], [13.129, 8.039, 10.474], [4.137, 4.193, 6.959], [5.194, 0.108, 11.437], [8.254, 2.756, 5.92], [1.452, 4.767, 3.435], [8.149, 8.806, 10.463], [9.897, 3.218, 9.694], [12.711, 7.448, 4.774], [13.041, 9.919, 6.985], [12.975, 11.877, 10.289], [11.064, 1.281, 8.66], [7.173, 0.081, 8.114], [8.028, 6.616, 2.695], [8.558, 9.934, 2.707]], "Se": [[2.09, 8.986, 10.52], [6.434, 9.885, 1.284], [0.606, 1.539, 11.589], [10.862, 2.959, 13.173], [10.654, 8.669, 4.921], [6.351, 7.863, 11.733], [6.218, 5.811, 1.275], [4.988, 3.28, 3.773], [12.725, 8.879, 12.938], [0.171, 9.124, 3.257], [11.953, 9.9, 9.279], [12.544, 5.403, 3.604], [9.517, 6.971, 9.894], [1.66, 2.945, 5.047], [2.004, 10.74, 7.542], [3.759, 0.922, 9.755], [2.993, 6.429, 4.258], [3.999, 13.343, 1.984], [9.274, 10.291, 11.885], [13.227, 1.332, 7.711], [0.291, 12.565, 4.404], [11.379, 1.944, 3.515], [8.727, 4.604, 3.735], [3.091, 7.844, 0.806], [3.806, 3.294, 13.205], [9.486, 4.38, 7.45], [3.908, 0.375, 6.142], [11.033, 13.232, 10.502], [1.66, 11.615, 0.108], [0.863, 1.502, 1.426], [12.054, 4.489, 9.853]], "Te": [[2.372, 4.421, 9.152], [7.064, 8.273, 4.472], [5.624, 6.464, 7.796], [7.718, 0.387, 10.631], [6.253, 2.575, 7.796], [7.944, 9.895, 8.03], [9.63, 7.9, 1.204], [0.366, 7.32, 7.091], [11.1, 12.311, 0.999], [6.567, 4.2, 10.939], [3.848, 10.182, 4.347], [0.69, 5.466, 12.896], [5.196, 10.959, 11.529], [9.455, 0.208, 6.771], [5.697, 11.475, 7.381], [7.253, 12.868, 3.937], [7.616, 1.871, 0.748]]}}, "run_times": ["a learned potential's quench at 0.5 K/ps in LAMMPS, 4 melts to a run, 4 runs (399 to 400 atoms): 7,864 to 8,768 s each on 4 vCPUs (AMD EPYC).", "a learned potential's quench of 6 small cells in LAMMPS (79 atoms): 246 s on 4 vCPUs (AMD EPYC).", "r²SCAN-D3 relaxation, 6 runs (79 to 82 atoms): 120 to 366 s each on 16 vCPUs (AMD EPYC, Intel Xeon).", "r²SCAN-D3 single point, 6 runs (79 to 82 atoms): 9 to 21 s each on 16 vCPUs (AMD EPYC, Intel Xeon).", "HSE06 single point, 6 runs (79 to 82 atoms): 29 to 47 s each on 16 vCPUs (AMD EPYC, Intel Xeon)."]}